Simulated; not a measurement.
{"formula": "Ba7Nb3O15", "space_group": "P1", "property": "orbital make-up of the electronic states", "method": {"name": "r²SCAN, with Löwdin's projections of the states", "program": "our DFT code", "known_error": "In our tests on 61 crystals, our DFT code and VASP agreed within 0.05 eV on a centre and 1 point on a share nine times in ten, but another choice of orbitals often changes a share by 10 to 60% of itself, and typically moves a centre by 0.1 eV, or by 0.3 for an early metal's d and 0.7 for a metal's p."}, "notes": ["Our DFT code projects the states on free atoms' orbitals, made orthogonal by Löwdin's method, and our own script averages over energy, so counts and shares are approximate.", "A shell's centre is the mean energy of the middle 80% of its filled states, over all its element's atoms, and its marks are the means around their 10% and 90% points. Its count includes its share of the bonds, so a formally empty shell has one too.", "What a shell has below the lowest energy that is counted, as in the 2s bands of N, O and F, is left out, so its count can be short.", "Energies are from the valence-band top, and states are counted down to −12 eV, or −17 for Ba 5p. A shell may have gaps between its marks, so its centre is a mean and needn't be a level. Weight in a distant band can pull a mark far out, and the centre too.", "The shares of the highest filled and the lowest empty state are means over any states that are degenerate with them. Those within 0.3 eV can differ, since a flatter band nearby can outweigh that state.", "The rest of the states lies in shells that aren't named, such as most elements' outer s, or in no orbital, as between the atoms. Most metals' empty p shells aren't projected on, so their neighbours' counts and shares take in part of that weight.", "The empty d shell of Ba is projected on for the shares, and not for the counts.", "The d shell of Ba is wide enough to take in part of the neighbours' states, so its weight in the filled states can be too high.", "These states are calculated without spin–orbit coupling, which would split Ba 5p.", "The remaining notes are on the crystal's structure and ground state.", "Where the moments lie on non-metals, the gap in r²SCAN can be far narrower than a hybrid functional's.", "r²SCAN can choose the wrong magnetic order, or give one to a crystal that really has none."], "caution": "The crystal's structure or ground state is in some doubt; see the notes after the results.", "values": {"filled_shells": {"Ba 5p": {"electrons_per_atom": 5.9, "centre_eV": -10.73, "lower_mark_eV": -11.2, "upper_mark_eV": -9.4}, "Nb 4d": {"electrons_per_atom": 2.6, "centre_eV": -3.12, "lower_mark_eV": -4.1, "upper_mark_eV": -2.3}, "O 2p": {"electrons_per_atom": 5.1, "centre_eV": -1.75, "lower_mark_eV": -3.5, "upper_mark_eV": -0.4}}, "shares_within_0.3_eV_of_the_valence_band_top_percent": {"O 2p": 92, "Ba 5d": 3, "Nb 4d": 1, "the rest": 4}, "shares_within_0.3_eV_of_the_conduction_band_bottom_percent": {"O 2p": 89, "Ba 5d": 6, "the rest": 5}, "shares_of_the_highest_filled_state_percent": {"O 2p": 94, "Ba 5d": 3, "the rest": 3}, "shares_of_the_lowest_empty_state_percent": {"O 2p": 87, "Ba 5d": 8, "Nb 4d": 1, "the rest": 5}, "other_spins_edge_below_the_valence_band_top_eV": 0.01, "other_spins_edge_above_the_conduction_band_bottom_eV": 3.07, "top_and_bottom_have_opposite_spins": false}, "structure": {"cell": {"a": 8.987, "b": 10.663, "c": 10.738, "alpha": 79.07, "beta": 63.9, "gamma": 64.6}, "sites": [["Ba", "1a", 0, 0, 0], ["Ba", "1a", -0.0061, 0.9224, 0.6448], ["Ba", "1a", 0.0995, 0.124, 0.2633], ["Ba", "1a", 0.1675, 0.3265, 0.835], ["Ba", "1a", 0.1804, 0.474, 0.1773], ["Ba", "1a", 0.3098, 0.5252, 0.4304], ["Ba", "1a", 0.4077, 0.7284, 0.0633], ["Ba", "1a", 0.4175, 0.9207, 0.6449], ["Ba", "1a", 0.515, 0.1332, 0.2737], ["Ba", "1a", 0.6437, 0.1739, 0.5265], ["Ba", "1a", 0.6579, 0.3199, 0.8681], ["Ba", "1a", 0.7372, 0.5119, 0.4432], ["Ba", "1a", 0.822, 0.6483, 0.7046], ["Ba", "1a", 0.8401, 0.7231, 0.054], ["Nb", "1a", 0.0919, 0.2233, 0.5716], ["Nb", "1a", 0.3157, 0.6141, 0.7525], ["Nb", "1a", 0.4338, 0.8236, 0.3511], ["Nb", "1a", 0.5085, 0.0332, 0.9501], ["Nb", "1a", 0.7314, 0.4246, 0.1328], ["Nb", "1a", 0.9431, 0.8243, 0.3522], ["O", "1a", 0.0545, 0.7586, 0.1591], ["O", "1a", 0.0704, 0.0913, 0.7311], ["O", "1a", 0.1409, 0.5768, 0.7048], ["O", "1a", 0.1515, 0.8246, 0.3567], ["O", "1a", 0.1614, 0.2972, 0.3822], ["O", "1a", 0.1377, 0.7887, 0.8294], ["O", "1a", 0.2693, 0.0048, 0.4432], ["O", "1a", 0.2915, 0.0185, 0.9771], ["O", "1a", 0.293, 0.5013, 0.9078], ["O", "1a", 0.3316, 0.1895, 0.5641], ["O", "1a", 0.3813, 0.2019, 0.0794], ["O", "1a", 0.3588, 0.7329, 0.5355], ["O", "1a", 0.4529, 0.9158, 0.1682], ["O", "1a", 0.4394, 0.4448, 0.6252], ["O", "1a", 0.4964, 0.4508, 0.1368], ["O", "1a", 0.5329, 0.1472, 0.7958], ["O", "1a", 0.5395, 0.6443, 0.2601], ["O", "1a", 0.536, 0.6278, 0.7181], ["O", "1a", 0.6429, 0.8229, 0.3479], ["O", "1a", 0.6884, 0.8589, 0.8747], ["O", "1a", 0.6594, 0.3518, 0.3224], ["O", "1a", 0.6792, 0.0709, 1.0033], ["O", "1a", 0.7525, 0.5566, 0.9732], ["O", "1a", 0.7711, 0.8898, 0.5436], ["O", "1a", 0.8507, 0.0158, 0.2854], ["O", "1a", 0.879, 0.2661, 0.0233], ["O", "1a", 0.9118, 0.4613, 0.1614], ["O", "1a", 0.9026, 0.1962, 0.5471], ["O", "1a", 0.9502, 0.3817, 0.6817], ["O", "1a", 0.9706, 0.6329, 0.4172]], "relaxed_in": "r²SCAN", "starting_structure": "a guess, made by putting other elements into another crystal's structure, and relaxing or resizing it with learned potentials"}, "ground_state": {"method": "r²SCAN", "program": "our DFT code", "energy_above_hull_meV_per_atom": 24, "magnetic_order": "ferromagnetic", "kind_of_order_is_decided_in_this_method": false}, "notes_on_the_results": {"notes": ["The highest energy at which Ba 5p holds most of the states is −9.89 eV, and the next band begins 5.50 eV above that.", "The remaining notes are on the crystal's structure and ground state.", "The magnetic order is undecided, since the lowest states are too close to rank with confidence."]}, "run_times": {"this_property": ["Our DFT code, r²SCAN single point with density of states, 2 runs (50 atoms, 36 k-points, 288-point k-mesh for the density of states, spin-polarised): 27 to 30 min each on 16 vCPUs (AMD EPYC).", "Of these, the runs added for the analysis of the shells (methods run: r²SCAN) used 7.9 vCPU-hours.", "Of these, the runs added for the analysis of the band edges (methods run: r²SCAN) used 7.3 vCPU-hours.", "A calculation may also rest on runs that weren't added for it."]}}